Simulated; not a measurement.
{"property": "how strain changes a point defect's energies", "host": "In0.5Ga0.5As ordered in (001) planes", "formula": "InGaAs2", "defect": "Ir on a site of Ga", "symbol": "Ir_Ga", "method": "Plane-wave PAW DFT, in a supercell of 256 sites with one k-point away from Γ, Gaussian smearing of 0.01 eV and no symmetry, at 0 K and without vibrations, dispersion or spin–orbit coupling. Each charge starts from its own lowest site, structure and spin, which a search of many sites, rebonded shapes and random moves had found in r²SCAN and HSE06, without strain. Other low shapes or spins were tried again here, and any that came lower was taken. HSE06 relaxed the atoms to 0.005 eV/Å without strain, and to 0.01 at each strain of the series. DD-r²SCAN and r²SCAN each moved the atoms again, without strain. Each method has its own lattice and elastic constants, and its cutoff's middle is 390 eV in HSE06, 570 eV in DD-r²SCAN and 570 eV in r²SCAN. DD-r²SCAN is a dielectric-dependent global hybrid on r²SCAN, whose 8.0% of exact exchange is the inverse of r²SCAN's optical permittivity. Each relaxed cell was searched for lower electronic states, with an open shell's net spin held. A strained one starts from the unstrained structure and magnetic order, so another form may come lower under strain. Dipoles come from the stress less the perfect supercell's, averaged over the defect's own symmetry. Charged formation energies have Kumagai and Oba's correction, with r²SCAN's static permittivity and its slope in the strain. Their dipoles take the band edge's own slope, in place of the program's estimated offset.", "known_error": "Against measurements, and as a share of their mean size, HSE06 missed the volumes of 12 dopants in Si, Ge, GaAs and diamond by 20% on average, the pressure shifts of 16 levels in Si, Ge, GaAs and InP by 19%, and the traceless dipoles of 6 defects in Si and diamond by 26%, with every clear sign right. Most of those levels' shifts are largely the band's own. No other host was checked, and so no oxide or nitride.", "definitions": "Strain and stress are positive in tension. The conventional cell's a lies along x and its b in the plane of x and y, and tensors are listed as xx, yy, zz, yz, xz and xy. The elastic dipole is minus the formation energy's slope in the strain, with the atoms' chemical potentials fixed. The relaxation volume is that energy's slope in the pressure, where 1 Å³ is 6.24 meV/GPa. It's the crystal's change of volume at a fixed number of sites. An atom's listed neighbours are only its nearest, and may leave out bonds that are over about a tenth longer. This ordered cell's [1 0 0] is zinc blende's [1 1 0]. A charged defect's values depend on where its electrons go, and have the Fermi level tied to the valence band's top unless they name the conduction band. Where a strain splits either edge, dipoles and slopes take its mean, while the series takes the highest valence state and the lowest conduction one. Under biaxial strain the crystal is a film on the named plane with a free face, and under uniaxial stress a bar along the named direction with free sides, both by linear elasticity. Slopes are for the printed orientation under each equivalent plane or direction. The series takes at each sign the one that lowers the energy most, as if the defect could turn. Each charge is oriented and turned by itself, so the difference of two charges' printed slopes needn't be a level's. The values hold only for the printed form and its copies under the host's symmetry. Any form on an unlike site or along an unlike bond wasn't strained, though it can lie close in energy and have slopes of the other sign.", "notes": ["At the charge 0: Another spin lay close in the search, so the spin is uncertain."], "host_crystal": {"space_group": "P-4m2", "a_b_c_Å": {"HSE06": [4.16, 4.16, 5.926], "DD-r²SCAN": [4.145, 4.145, 5.91], "r²SCAN": [4.153, 4.153, 5.922]}, "volume_per_atom_Å3": {"HSE06": 25.64, "DD-r²SCAN": 25.38, "r²SCAN": 25.54}, "bulk_modulus_GPa": {"HSE06": 64, "DD-r²SCAN": 66, "r²SCAN": 64}, "elastic_constants_in_HSE06_GPa": {"C11": 119, "C12": 24, "C13": 47, "C33": 100, "C44": 47, "C66": 25}, "band_gap_eV": {"HSE06": 0.61, "DD-r²SCAN": 0.67, "r²SCAN": 0.3}, "gap_under_pressure_meV_per_GPa": {"HSE06": 103.9, "DD-r²SCAN": 99.6, "r²SCAN": 96.0}, "dipole_to_add_per_unit_charge_for_the_conduction_band_in_HSE06_eV": [5.9, 5.9, 8.3, 0.0, 0.0, 0.0]}, "states": [{"charge": 2, "net_spin_μB": 0, "structure_in_HSE06": {"point_group_within_0.04_Å": "-42m", "in_words": "One Ir has 4 As at 2.37 Å, and lies on a site of Ga, which in the perfect crystal has 4 neighbours at a mean 2.49 Å.", "nearest_atoms_Å": ["Ir 0.00 0.00 0.00", "As 1.99 0.00 -1.29", "As 0.00 -1.99 1.29", "As -1.99 0.00 -1.29", "As 0.00 1.99 1.29"]}, "Bader_charges_and_volumes_in_HSE06": "Ir -0.32 e and 25.6 Å³; the perfect host's As -0.83 e and 31.3 Å³; the perfect host's Ga +0.83 e and 17.1 Å³; the perfect host's In +0.84 e and 22.9 Å³", "elastic_dipole_eV": {"HSE06": [1.8, 1.8, -3.0, 0.0, 0.0, 0.0], "DD-r²SCAN": [1.9, 1.9, -2.9, 0.0, 0.0, 0.0], "r²SCAN": [1.9, 1.9, -2.7, 0.0, 0.0, 0.0]}, "relaxation_volume_Å3": {"HSE06": 0.6, "DD-r²SCAN": 0.9, "r²SCAN": 1.0}, "relaxation_volume_with_the_Fermi_level_at_the_conduction_band_Å3": {"HSE06": 33.9, "DD-r²SCAN": 32.8, "r²SCAN": 31.8}, "slopes_of_the_formation_energy": {"meV_per_%_of_biaxial_strain": {"(0 0 1)": {"HSE06": -63, "DD-r²SCAN": -66, "r²SCAN": -63}}, "meV_per_%_of_strain_under_uniaxial_stress": {"[1 0 0], [0 1 0]": {"HSE06": -31, "DD-r²SCAN": -32, "r²SCAN": -31}}}}, {"charge": 1, "net_spin_μB": 1, "structure_in_HSE06": {"point_group_within_0.04_Å": "mm2", "in_words": "One Ir has 4 As at 2.39 Å, and lies on a site of Ga, which in the perfect crystal has 4 neighbours at a mean 2.49 Å. The largest moments, in μB, are 0.38 on Ir.", "nearest_atoms_Å": ["Ir 0.00 0.00 0.00", "As 1.96 0.00 -1.37", "As 0.00 -2.10 1.15", "As -1.96 0.00 -1.37", "As 0.00 2.10 1.15"]}, "Bader_charges_and_volumes_in_HSE06": "Ir -0.28 e and 25.7 Å³", "elastic_dipole_eV": {"HSE06": [-2.5, 3.5, -4.4, 0.0, 0.0, 0.0], "DD-r²SCAN": [-2.3, 3.7, -4.2, 0.0, 0.0, 0.0], "r²SCAN": [-2.2, 3.7, -3.9, 0.0, 0.0, 0.0]}, "relaxation_volume_Å3": {"HSE06": -2.7, "DD-r²SCAN": -2.0, "r²SCAN": -1.8}, "relaxation_volume_with_the_Fermi_level_at_the_conduction_band_Å3": {"HSE06": 14.0, "DD-r²SCAN": 13.9, "r²SCAN": 13.6}, "slopes_of_the_formation_energy": {"meV_per_%_of_biaxial_strain": {"(0 0 1)": {"HSE06": -51, "DD-r²SCAN": -54, "r²SCAN": -52}}, "meV_per_%_of_strain_under_uniaxial_stress": {"[1 0 0]": {"HSE06": 6, "DD-r²SCAN": 4, "r²SCAN": 4}, "[0 1 0]": {"HSE06": -55, "DD-r²SCAN": -58, "r²SCAN": -56}}}}, {"charge": 0, "net_spin_μB": 2, "structure_in_HSE06": {"point_group_within_0.04_Å": "-42m", "in_words": "One Ir has 4 As at 2.41 Å, and lies on a site of Ga, which in the perfect crystal has 4 neighbours at a mean 2.49 Å. The largest moments, in μB, are 0.90 on Ir, 0.11 on As, 0.11 on As and 0.11 on As.", "nearest_atoms_Å": ["Ir 0.00 0.00 0.00", "As 2.07 0.00 -1.24", "As 0.00 -2.07 1.24", "As -2.07 0.00 -1.24", "As 0.00 2.07 1.24"]}, "Bader_charges_and_volumes_in_HSE06": "Ir -0.24 e and 26.0 Å³", "elastic_dipole_eV": {"HSE06": [0.1, 0.1, -4.8, 0.0, 0.0, 0.0], "DD-r²SCAN": [0.3, 0.3, -4.6, 0.0, 0.0, 0.0], "r²SCAN": [0.3, 0.3, -4.3, 0.0, 0.0, 0.0]}, "relaxation_volume_Å3": {"HSE06": -3.7, "DD-r²SCAN": -3.0, "r²SCAN": -2.8}, "slopes_of_the_formation_energy": {"meV_per_%_of_biaxial_strain": {"(0 0 1)": {"HSE06": -47, "DD-r²SCAN": -50, "r²SCAN": -48}}, "meV_per_%_of_strain_under_uniaxial_stress": {"[1 0 0], [0 1 0]": {"HSE06": -23, "DD-r²SCAN": -25, "r²SCAN": -23}}}}], "levels": [{"transition": "(+2/+1)", "above_the_valence_band_eV": {"HSE06": 0.12, "DD-r²SCAN": 0.14, "r²SCAN": 0.06}, "growth_of_its_distance_from_the_valence_band_meV_per_GPa": {"HSE06": -20, "DD-r²SCAN": -18, "r²SCAN": -18}, "growth_of_its_distance_from_the_conduction_band_meV_per_GPa": {"HSE06": 124, "DD-r²SCAN": 118, "r²SCAN": 114}}, {"transition": "(+1/0)", "above_the_valence_band_eV": {"HSE06": 0.38, "DD-r²SCAN": 0.39, "r²SCAN": 0.29}, "growth_of_its_distance_from_the_valence_band_meV_per_GPa": {"HSE06": -7, "DD-r²SCAN": -6, "r²SCAN": -7}, "growth_of_its_distance_from_the_conduction_band_meV_per_GPa": {"HSE06": 111, "DD-r²SCAN": 106, "r²SCAN": 103}}], "agreement_of_the_methods": "Each of the defect's volumes and slopes has 3 methods. Of the 15 that aren't close to zero, they agree on every sign, and their range is a median 8% of the largest size. They agree on the order of the charges' volumes.", "series_in_HSE06": {"hydrostatic_pressure": {"volume_change_%": [-1.5, 0.0, 1.5], "pressure_GPa": [1.0, 0.0, -0.92], "band_gap_eV": [0.708, 0.608, 0.509], "charge_+2": {"change_in_formation_energy_meV": [2, 0, -4], "the_same_at_the_conduction_band_meV": [203, 0, -202], "mean_distance_from_Ir_to_its_4_nearest_As_Å": [2.367, 2.373, 2.379]}, "charge_+1": {"change_in_formation_energy_meV": [-16, 0, 16], "the_same_at_the_conduction_band_meV": [84, 0, -83], "mean_distance_from_Ir_to_its_4_nearest_As_Å": [2.385, 2.392, 2.399]}, "charge_0": {"change_in_formation_energy_meV": [-22, 0, 22], "mean_distance_from_Ir_to_its_4_nearest_As_Å": [2.406, 2.414, 2.421]}, "(+2/+1)_above_the_valence_band_eV": [0.098, 0.117, 0.137], "(+1/0)_above_the_valence_band_eV": [0.369, 0.375, 0.382]}, "biaxial_strain_on_(0 0 1)": {"strain_%": [-2.0, -1.0, 0.0, 1.0, 2.0], "stress_GPa": [-2.12, -1.02, 0.0, 0.96, 1.85], "volume_change_per_unit_strain": 1.05, "band_gap_eV": [0.675, 0.645, 0.608, 0.566, 0.484], "rise_of_the_valence_top_beyond_its_mean_slope_meV": [7, 2, 0, 1, 41], "what_spin–orbit_coupling_would_add_to_that_rise_meV": [1, 0, 0, 0, -10], "charge_+2": {"change_in_formation_energy_meV": [125, 62, 0, -64, -57], "the_same_at_the_conduction_band_meV": [259, 136, 0, -148, -305], "mean_distance_from_Ir_to_its_4_nearest_As_Å": [2.363, 2.368, 2.373, 2.378, 2.383]}, "charge_+1": {"change_in_formation_energy_meV": [106, 52, 0, -50, -62], "the_same_at_the_conduction_band_meV": [173, 89, 0, -92, -186], "mean_distance_from_Ir_to_its_4_nearest_As_Å": [2.381, 2.386, 2.392, 2.398, 2.403]}, "charge_0": {"change_in_formation_energy_meV": [99, 48, 0, -45, -87], "mean_distance_from_Ir_to_its_4_nearest_As_Å": [2.401, 2.407, 2.414, 2.42, 2.426]}, "(+2/+1)_above_the_valence_band_eV": [0.098, 0.106, 0.117, 0.131, 0.112], "(+1/0)_above_the_valence_band_eV": [0.369, 0.372, 0.375, 0.38, 0.351]}, "uniaxial_stress_along_[1 0 0]_unless_another_is_named": {"strain_%": [-1.0, 0.0, 1.0], "stress_GPa": [-0.99, 0.0, 0.95], "volume_change_per_unit_strain": 0.52, "band_gap_eV": [0.587, 0.608, 0.552], "rise_of_the_valence_top_beyond_its_mean_slope_meV": [39, 0, 36], "what_spin–orbit_coupling_would_add_to_that_rise_meV": [-29, 0, -25], "charge_+2": {"change_in_formation_energy_meV": [107, 0, 39], "the_same_at_the_conduction_band_meV": [65, 0, -73], "mean_distance_from_Ir_to_its_4_nearest_As_Å": [2.371, 2.373, 2.376]}, "charge_+1": {"direction": ["[1 0 0]", null, "[0 1 0]"], "change_in_formation_energy_meV": [32, 0, -19], "the_same_at_the_conduction_band_meV": [11, 0, -75], "mean_distance_from_Ir_to_its_4_nearest_As_Å": [2.389, 2.392, 2.395]}, "charge_0": {"change_in_formation_energy_meV": [24, 0, -22], "mean_distance_from_Ir_to_its_4_nearest_As_Å": [2.41, 2.414, 2.417]}, "(+2/+1)_above_the_valence_band_eV": [0.042, 0.117, 0.059], "(+1/0)_above_the_valence_band_eV": [0.367, 0.375, 0.372]}}, "run_times": ["HSE06 relaxation and search for lower states of the perfect supercell, in the DFT code (256 atoms): 104 s on one H200.", "HSE06 relaxation and search for lower states, in the DFT code, 3 runs (256 atoms): 119 to 140 s each on one H100.", "HSE06 relaxations and searches for lower states under strain of the perfect supercell, in the DFT code, 4 runs (256 atoms): 194 to 353 s each on one H200.", "HSE06 relaxations and searches for lower states under strain, in the DFT code, 3 runs (256 atoms): 892 to 948 s each on one H100.", "r²SCAN relaxation and search for lower states of the perfect supercell, in the DFT code (256 atoms): 407 s on 32 vCPUs (AMD EPYC).", "r²SCAN relaxation, in the DFT code, 2 runs (256 atoms): 385 to 715 s each on 32 vCPUs (AMD EPYC 9755, Intel Xeon Platinum 8488C).", "HSE06 relaxation, in the DFT code, 2 runs (256 atoms): 31 to 50 s each on one H100.", "DD-r²SCAN relaxation and search for lower states of the perfect supercell, in the DFT code (256 atoms): 181 s on one H200.", "DD-r²SCAN relaxation and search for lower states, in the DFT code, 3 runs (256 atoms): 216 to 244 s each on one H100.", "r²SCAN relaxation and search for lower states, in the DFT code, 3 runs (256 atoms): 876 to 1,406 s each on 32 vCPUs (AMD EPYC 9755, Intel Xeon 6975P-C)."]}